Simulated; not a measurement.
{"material": "F-43m BN(100) on I-43m Li₃NbO₄(100)", "family": "junctions of semiconductors and insulators", "design": {"substrate": "Li3NbO4", "film": "BN F-43m", "fit": 1}, "method": "One abrupt interface between two stoichiometric slabs in vacuum, at 0 K, with the film strained to the substrate. Indices are on the axes of each space group's standard setting. Each crystal was relaxed beforehand in r²SCAN+rVV10 in VASP. The learned potential PET-MAD ranked its faces and endings, and with D3 chose the arrangement, and but for magnetic metals and some other magnets set the film's thinning and inner displacements and each slab's far face, which DFT holds as they are. r²SCAN+rVV10 in our DFT code (PAW, 480 eV, dipole correction) relaxed up to 6 Å on each side of the interface, and the same atoms of each slab alone, for up to three pairs of endings. The values are those of the pair with the highest work of separation less the cost of its two cuts, which is the potential's less what the bare slabs gain in DFT. Band edges are those of the unstrained bulk crystals in HSE06, plus any spin–orbit shift from r²SCAN in VASP, lined up by the atoms' potentials in each slab's middle, and followed to the interface along any field there.", "check_against_measurements": {"summary": "The valence offsets were compared with published measurements on 103 pairs, whatever face was measured, and the conduction offsets on 40, many of them derived from measured gaps. They were 0.91 and 0.93 eV off (root mean square). Half of the valence offsets were within 0.38 eV, but 19 missed by over 1 eV, and the worst by 3.9 eV. Sorted afterwards, those with a face that is said to be made neutral by a partly filled plane, or with a warning of a field, did no better than predicting no change, and those with a gap of over 6 eV were about 1.2 eV off. The work and the dipole are unchecked. About a fifth of the library was added after this comparison: most of its magnets, ordered alloys and semimetals, every crystal of over 24 atoms, and those with Pr, Nd or a noble gas.", "properties": {"valence offset": {"bar": "missed, with a mean error in a change of 0.92 eV, against a bar of 0.35 and 1.76 for predicting no change", "least_change_taken_as_resolved": "0.95 eV"}, "conduction offset": {"bar": "missed, with a mean error in a change of 0.70 eV, against a bar of 0.35 and 1.42 for predicting no change", "least_change_taken_as_resolved": "0.95 eV"}}}, "known_limit": "Our DFT code often warns that a k-mesh, which is shifted off Γ, lacks the crystal's symmetry. For 107 bulk crystals with that warning, the HSE06 gaps were within 0.1 eV of VASP's. Its effect on the slabs is untested.", "warnings": ["Only those faces of Li₃NbO₄ that have small cells were tried, so it may have one of lower energy.", "Nothing tests how far the two crystals would react in time, or whether this interface could be grown. Other faces, endings or oxygen contents can give very different values."], "caution": "Some of these results are doubtful; see the notes after them.", "substrate": {"formula": "Li3NbO4", "space_group": "I-43m", "lattice_lengths_A": [8.359, 8.359, 8.359], "face": "(100)", "cells_in_the_ending": 1, "outer_planes_before_relaxing": "Li₆Nb₂O₈, Li₆Nb₂O₈ at 2.3 Å", "on_the_relaxed_bare_face": "each element's outermost atom lies at a depth of 0.0 Å for O, 0.1 Å for Li and 0.4 Å for Nb", "hse06_gap_eV": 5.48, "r2scan_rvv10_gap_without_spin_orbit_coupling_eV": 4.44, "spin_orbit_coupling_included": true, "bare_ionisation_energy_eV": 7.31, "bare_electron_affinity_eV": 1.83}, "film": {"formula": "BN", "space_group": "F-43m", "lattice_lengths_A": [3.611, 3.611, 3.611], "face": "(100)", "cells_in_the_ending": 2, "outer_planes_before_relaxing": "B, N₂ at 0.9 Å, B₂ at 1.8 Å, N₂ at 2.7 Å", "on_the_relaxed_bare_face": "each element's outermost atom lies at a depth of 0.0 Å for B and 0.4 Å for N", "note": "The lattice lengths are the unstrained crystal's, and the bare levels the strained film's.", "hse06_gap_eV": 5.79, "r2scan_rvv10_gap_without_spin_orbit_coupling_eV": 4.96, "spin_orbit_coupling_included": false, "bare_ionisation_energy_eV": 6.76, "bare_electron_affinity_eV": 0.96}, "fit": "10 cells of BN(100) on 1 of Li₃NbO₄(100), with [02-1] along [001], in 69.9 Å² and 320 atoms; the film is strained by +3.5% and +3.5% in the plane and −1.7% along its normal", "values": {"valence_offset_eV": 2.12, "conduction_offset_eV": 2.43, "work_of_separation_J_per_m2": 1.9, "shortest_distance_across_A": 1.4, "interface_dipole_eV": 1.56, "alignment": "staggered (type II), with the lower conduction edge in Li₃NbO₄ and the higher valence edge in BN"}, "standard_errors": {}, "definitions": {"valence_offset_eV": "The film's valence edge less the substrate's.", "conduction_offset_eV": "The film's conduction edge less the substrate's.", "work_of_separation_J_per_m2": "The energy to part the interface into two relaxed slabs, with the film still strained.", "shortest_distance_across_A": "The shortest distance between an atom of the substrate and one of the film.", "interface_dipole_eV": "How far joining raises the film's levels against the substrate's, from where a common vacuum level puts them."}, "search": ["the learned potential PET-MAD, with D3's dispersion, relaxed 32 placings of 2 pairs of endings, and has a work of separation of 2.08 J/m² for this one", "Li₃NbO₄ ends, before relaxing and in one cell of its face, in Li₆Nb₂O₈, Li₆Nb₂O₈ at 2.3 Å", "BN(100) is made neutral by a partly filled outer plane, and ends, before relaxing and in 2 cells of its face, in B, N₂ at 0.9 Å, B₂ at 1.8 Å, N₂ at 2.7 Å"], "other_endings": [], "bonding": "shortest distance across 1.40 Å (B–O, the film's atom first); contacts within 1.17 times their covalent radii and 0.7 Å of both atoms' shortest: B–O 5.7 per nm² at 1.40–1.43 Å, N–Li 7.2 per nm² at 1.87–2.14 Å, N–Nb 4.3 per nm² at 2.25–2.48 Å", "structure": {"cell_A": [[8.359, 0.0, 0.0], [0.0, 8.359, 0.0], [0.0, 0.0, 48.0]], "symbols": "Li Li O O Li Li Li Li O O O O O O Nb Nb Nb Nb O O O O O O Li Li Li Li O O Li Li Li Li O O Li Li Li Li O O O O O O Nb Nb Nb Nb O O O O O O Li Li Li Li O O Li Li Li Li O O Li Li Li Li O O O O O O Nb Nb Nb Nb O O O O O O Li Li Li Li O O Li Li Li Li O O Li Li Li Li O O O O O O Nb Nb Nb Nb O O O O O O Li Li Li Li O O Li Li Li Li O O Li Li Li Li O O O O O O Nb Nb Nb Nb O O O O O O Li Li Li Li O O Li Li B N N B B N N B B N N B B N N B B N N B B N N B B N N B B N N B B N N B B N N B B N N B B N N B B N N B B N N B B N N B B N N B B N N B B N N B B N N B B N N B B N N B B N N B B N N B B N N B B N N B B N N B B N N B B N N B B N N B B N N B B N N B B N N B B N N B B N N B B N N B B N N B B N N B B N N B B N N B B N N B", "substrate_atoms": 160, "positions_from_the_learned_potential_A": [[7.3, 1.06, 7.05], [1.06, 7.3, 7.05], [3.27, 3.27, 6.94], [5.09, 5.08, 6.93], [7.44, 5.17, 7.02], [0.92, 3.19, 7.03], [5.17, 7.45, 7.02], [3.19, 0.91, 7.02], [1.2, 5.18, 6.99], [7.16, 3.18, 6.99], [5.18, 1.19, 6.99], [3.18, 7.16, 6.99], [7.32, 7.32, 7.17], [1.04, 1.03, 7.18], [5.29, 3.07, 7.27], [3.07, 5.29, 7.27], [1.19, 1.18, 9.02], [7.18, 7.17, 9.02], [3.14, 5.23, 9.12], [5.23, 3.13, 9.11], [3.05, 1.03, 9.18], [5.31, 7.33, 9.18], [7.32, 5.31, 9.18], [1.03, 3.05, 9.18], [5.06, 1.0, 9.2], [3.3, 7.36, 9.2], [7.36, 3.29, 9.2], [1.0, 5.06, 9.19], [7.41, 0.95, 9.24], [0.95, 7.4, 9.24], [3.16, 3.16, 9.36], [5.2, 5.2, 9.37], [3.16, 5.2, 11.13], [5.2, 3.16, 11.13], [7.41, 7.41, 11.17], [0.95, 0.95, 11.16], [3.29, 1.0, 11.22], [5.07, 7.36, 11.22], [1.0, 3.28, 11.21], [7.36, 5.07, 11.22], [5.32, 1.03, 11.24], [3.04, 7.33, 11.24], [1.03, 5.32, 11.24], [7.33, 3.04, 11.24], [3.15, 3.15, 11.34], [5.21, 5.21, 11.34], [1.18, 7.18, 11.39], [7.18, 1.18, 11.39], [5.36, 5.36, 13.21], [3.0, 3.0, 13.21], [7.33, 1.03, 13.25], [1.03, 7.33, 13.25], [7.22, 5.21, 13.36], [1.14, 3.15, 13.36], [3.15, 1.14, 13.36], [5.21, 7.22, 13.36], [0.89, 5.19, 13.38], [7.47, 3.17, 13.38], [3.17, 7.47, 13.38], [5.19, 0.89, 13.38], [3.23, 5.13, 13.43], [5.13, 3.23, 13.43], [7.35, 7.35, 13.5], [1.01, 1.01, 13.5], [7.35, 1.01, 15.27], [1.01, 7.35, 15.27], [3.23, 3.23, 15.34], [5.13, 5.13, 15.34], [7.47, 5.19, 15.4], [0.89, 3.17, 15.4], [5.19, 7.47, 15.4], [3.17, 0.89, 15.4], [1.14, 5.21, 15.42], [7.22, 3.15, 15.42], [5.21, 1.14, 15.42], [3.15, 7.22, 15.42], [7.33, 7.33, 15.52], [1.03, 1.03, 15.52], [5.36, 3.0, 15.56], [3.0, 5.36, 15.56], [1.18, 1.18, 17.39], [7.18, 7.18, 17.39], [3.15, 5.21, 17.43], [5.21, 3.15, 17.43], [3.04, 1.03, 17.54], [5.32, 7.33, 17.54], [7.33, 5.32, 17.54], [1.03, 3.04, 17.54], [5.07, 1.01, 17.56], [3.29, 7.35, 17.56], [7.35, 3.29, 17.56], [1.01, 5.07, 17.56], [7.41, 0.95, 17.61], [0.95, 7.41, 17.61], [3.17, 3.17, 17.68], [5.19, 5.19, 17.68], [3.17, 5.19, 19.45], [5.19, 3.17, 19.45], [7.41, 7.41, 19.52], [0.95, 0.95, 19.52], [3.29, 1.01, 19.58], [5.07, 7.35, 19.58], [1.01, 3.29, 19.58], [7.35, 5.07, 19.58], [5.32, 1.03, 19.6], [3.04, 7.33, 19.6], [1.03, 5.32, 19.6], [7.33, 3.04, 19.6], [3.15, 3.15, 19.7], [5.21, 5.21, 19.7], [1.18, 7.18, 19.74], [7.18, 1.18, 19.74], [5.35, 5.38, 21.56], [2.98, 2.97, 21.55], [7.33, 0.98, 21.62], [0.99, 7.32, 21.62], [7.22, 5.26, 21.72], [1.12, 3.13, 21.72], [3.13, 1.11, 21.73], [5.23, 7.24, 21.72], [0.85, 5.2, 21.71], [7.51, 3.2, 21.69], [3.17, 7.46, 21.72], [5.2, 0.85, 21.72], [3.21, 5.13, 21.78], [5.14, 3.24, 21.74], [7.32, 7.32, 21.53], [0.99, 0.96, 21.85], [7.34, 0.88, 23.62], [0.92, 7.27, 23.71], [3.24, 3.23, 23.63], [5.15, 5.14, 23.66], [7.4, 5.31, 23.78], [0.84, 3.16, 23.77], [5.21, 7.43, 23.89], [3.22, 0.81, 23.71], [1.06, 5.27, 23.74], [7.29, 3.18, 23.74], [5.31, 1.12, 23.76], [3.16, 7.19, 23.82], [7.18, 7.31, 24.58], [0.93, 0.81, 24.04], [5.45, 3.01, 23.78], [2.92, 5.35, 23.85], [1.37, 1.14, 25.83], [7.12, 7.31, 26.45], [3.09, 5.02, 25.7], [5.28, 3.17, 25.64], [3.16, 1.26, 25.65], [4.99, 7.71, 26.3], [6.78, 5.39, 26.4], [0.9, 2.92, 25.76], [5.0, 1.29, 25.83], [3.18, 6.95, 26.14], [7.27, 3.25, 25.94], [1.37, 4.52, 26.53], [7.59, 0.89, 26.45], [1.25, 7.32, 26.3], [3.33, 3.13, 25.56], [4.87, 4.96, 26.18], [2.2, 0.71, 41.07], [0.94, 5.27, 40.72], [1.8, 7.85, 40.72], [2.21, 4.88, 39.84], [3.04, 7.39, 39.84], [2.61, 6.14, 38.94], [0.14, 6.97, 38.94], [2.21, 0.7, 38.05], [1.37, 6.56, 38.05], [0.95, 5.3, 37.18], [1.79, 7.81, 37.18], [2.21, 4.88, 36.29], [3.04, 7.39, 36.29], [2.62, 6.14, 35.4], [0.12, 6.97, 35.4], [2.21, 0.7, 34.52], [1.37, 6.56, 34.52], [0.95, 5.3, 33.63], [1.79, 7.81, 33.63], [0.53, 8.23, 32.74], [3.04, 7.39, 32.74], [2.62, 6.14, 31.85], [0.12, 6.97, 31.85], [2.2, 0.7, 30.95], [1.37, 6.57, 30.96], [0.96, 5.31, 30.09], [1.77, 7.84, 30.06], [0.5, 8.24, 29.17], [3.04, 7.4, 29.13], [2.48, 6.22, 28.25], [0.06, 6.92, 28.27], [1.34, 6.79, 27.59], [3.88, 5.72, 41.07], [2.61, 1.92, 40.72], [3.47, 4.5, 40.72], [3.88, 1.54, 39.84], [4.72, 4.05, 39.84], [4.28, 2.8, 38.94], [1.81, 3.62, 38.94], [3.88, 5.72, 38.05], [3.04, 3.21, 38.05], [2.62, 1.96, 37.18], [3.46, 4.47, 37.18], [3.88, 1.54, 36.29], [4.71, 4.05, 36.29], [4.3, 2.79, 35.4], [1.79, 3.63, 35.4], [3.88, 5.72, 34.52], [3.04, 3.21, 34.52], [2.62, 1.96, 33.63], [3.46, 4.47, 33.63], [2.21, 4.88, 32.74], [4.71, 4.05, 32.74], [4.3, 2.79, 31.85], [1.79, 3.63, 31.85], [3.89, 5.73, 30.97], [3.04, 3.21, 30.95], [2.62, 1.92, 30.07], [3.47, 4.51, 30.08], [2.2, 4.99, 29.16], [4.77, 4.09, 29.2], [4.26, 2.79, 28.33], [1.83, 3.66, 28.32], [3.06, 3.24, 28.06], [7.22, 7.39, 41.07], [5.96, 3.6, 40.72], [6.82, 6.17, 40.72], [7.22, 3.21, 39.84], [8.06, 5.72, 39.84], [7.62, 4.47, 38.94], [5.15, 5.3, 38.94], [7.22, 7.39, 38.05], [6.39, 4.88, 38.05], [5.97, 3.63, 37.18], [6.8, 6.14, 37.18], [7.22, 3.21, 36.29], [8.06, 5.72, 36.29], [7.64, 4.47, 35.4], [5.13, 5.3, 35.4], [7.22, 7.39, 34.52], [6.39, 4.88, 34.52], [5.97, 3.63, 33.63], [6.8, 6.14, 33.63], [5.55, 6.56, 32.74], [8.06, 5.72, 32.74], [7.64, 4.47, 31.85], [5.13, 5.3, 31.85], [7.22, 7.38, 30.98], [6.38, 4.88, 30.99], [5.95, 3.62, 30.13], [6.81, 6.13, 30.11], [5.57, 6.53, 29.2], [8.05, 5.67, 29.2], [7.63, 4.41, 28.41], [5.24, 5.26, 28.31], [6.52, 4.94, 27.72], [0.53, 4.05, 41.07], [7.63, 0.25, 40.72], [0.13, 2.83, 40.72], [0.53, 8.23, 39.84], [1.37, 2.38, 39.84], [0.93, 1.13, 38.94], [6.82, 1.95, 38.94], [0.53, 4.05, 38.05], [8.06, 1.54, 38.05], [7.64, 0.29, 37.18], [0.12, 2.79, 37.18], [0.53, 8.23, 36.29], [1.37, 2.38, 36.29], [0.95, 1.12, 35.4], [6.8, 1.96, 35.4], [0.53, 4.05, 34.52], [8.06, 1.54, 34.52], [7.64, 0.29, 33.63], [0.12, 2.79, 33.63], [7.22, 3.21, 32.74], [1.37, 2.38, 32.74], [0.95, 1.12, 31.85], [6.8, 1.96, 31.85], [0.55, 4.05, 30.98], [8.07, 1.53, 30.98], [7.64, 0.27, 30.1], [0.14, 2.8, 30.12], [7.22, 3.2, 29.24], [1.33, 2.36, 29.18], [0.84, 1.19, 28.23], [6.81, 1.98, 28.44], [7.86, 1.46, 27.71], [5.55, 2.38, 41.07], [4.28, 6.94, 40.72], [5.14, 1.16, 40.72], [5.55, 6.56, 39.84], [6.39, 0.71, 39.84], [5.95, 7.82, 38.94], [3.48, 0.28, 38.94], [5.55, 2.38, 38.05], [4.71, 8.23, 38.05], [4.3, 6.97, 37.18], [5.13, 1.12, 37.18], [5.55, 6.56, 36.29], [6.39, 0.7, 36.29], [5.97, 7.81, 35.4], [3.46, 0.29, 35.4], [5.55, 2.38, 34.52], [4.71, 8.23, 34.52], [4.3, 6.97, 33.63], [5.13, 1.12, 33.63], [3.88, 1.54, 32.74], [6.39, 0.7, 32.74], [5.97, 7.81, 31.85], [3.46, 0.29, 31.85], [5.54, 2.38, 30.98], [4.71, 8.21, 30.97], [4.29, 6.94, 30.08], [5.12, 1.12, 30.11], [3.9, 1.46, 29.16], [6.37, 0.72, 29.24], [6.0, 7.82, 28.36], [3.59, 0.23, 28.29], [4.77, 8.07, 27.64]], "relaxed_positions_A": [[7.3, 1.06, 7.05], [1.06, 7.3, 7.05], [3.27, 3.27, 6.94], [5.09, 5.08, 6.93], [7.44, 5.17, 7.02], [0.92, 3.19, 7.03], [5.17, 7.45, 7.02], [3.19, 0.91, 7.02], [1.2, 5.18, 6.99], [7.16, 3.18, 6.99], [5.18, 1.19, 6.99], [3.18, 7.16, 6.99], [7.32, 7.32, 7.17], [1.04, 1.03, 7.18], [5.29, 3.07, 7.27], [3.07, 5.29, 7.27], [1.19, 1.18, 9.02], [7.18, 7.17, 9.02], [3.14, 5.23, 9.12], [5.23, 3.13, 9.11], [3.05, 1.03, 9.18], [5.31, 7.33, 9.18], [7.32, 5.31, 9.18], [1.03, 3.05, 9.18], [5.06, 1.0, 9.2], [3.3, 7.36, 9.2], [7.36, 3.29, 9.2], [1.0, 5.06, 9.19], [7.41, 0.95, 9.24], [0.95, 7.4, 9.24], [3.16, 3.16, 9.36], [5.2, 5.2, 9.37], [3.16, 5.2, 11.13], [5.2, 3.16, 11.13], [7.41, 7.41, 11.17], [0.95, 0.95, 11.16], [3.29, 1.0, 11.22], [5.07, 7.36, 11.22], [1.0, 3.28, 11.21], [7.36, 5.07, 11.22], [5.32, 1.03, 11.24], [3.04, 7.33, 11.24], [1.03, 5.32, 11.24], [7.33, 3.04, 11.24], [3.15, 3.15, 11.34], [5.21, 5.21, 11.34], [1.18, 7.18, 11.39], [7.18, 1.18, 11.39], [5.36, 5.36, 13.21], [3.0, 3.0, 13.21], [7.33, 1.03, 13.25], [1.03, 7.33, 13.25], [7.22, 5.21, 13.36], [1.14, 3.15, 13.36], [3.15, 1.14, 13.36], [5.21, 7.22, 13.36], [0.89, 5.19, 13.38], [7.47, 3.17, 13.38], [3.17, 7.47, 13.38], [5.19, 0.89, 13.38], [3.23, 5.13, 13.43], [5.13, 3.23, 13.43], [7.35, 7.35, 13.5], [1.01, 1.01, 13.5], [7.35, 1.01, 15.27], [1.01, 7.35, 15.27], [3.23, 3.23, 15.34], [5.13, 5.13, 15.34], [7.47, 5.19, 15.4], [0.89, 3.17, 15.4], [5.19, 7.47, 15.4], [3.17, 0.89, 15.4], [1.14, 5.21, 15.42], [7.22, 3.15, 15.42], [5.21, 1.14, 15.42], [3.15, 7.22, 15.42], [7.33, 7.33, 15.52], [1.03, 1.03, 15.52], [5.36, 3.0, 15.56], [3.0, 5.36, 15.56], [1.18, 1.18, 17.39], [7.18, 7.18, 17.39], [3.15, 5.21, 17.43], [5.21, 3.15, 17.43], [3.04, 1.03, 17.54], [5.32, 7.33, 17.54], [7.33, 5.32, 17.54], [1.03, 3.04, 17.54], [5.07, 1.01, 17.56], [3.29, 7.35, 17.56], [7.35, 3.29, 17.56], [1.01, 5.07, 17.56], [7.41, 0.95, 17.61], [0.95, 7.41, 17.61], [3.17, 3.17, 17.68], [5.19, 5.19, 17.68], [3.17, 5.19, 19.45], [5.19, 3.17, 19.45], [7.41, 7.41, 19.52], [0.95, 0.95, 19.52], [3.29, 1.01, 19.58], [5.07, 7.35, 19.58], [1.01, 3.29, 19.58], [7.35, 5.07, 19.58], [5.32, 1.03, 19.6], [3.04, 7.33, 19.6], [1.03, 5.32, 19.6], [7.33, 3.04, 19.6], [3.15, 3.15, 19.7], [5.21, 5.21, 19.7], [1.18, 7.18, 19.74], [7.18, 1.18, 19.74], [5.35, 5.37, 21.58], [2.99, 2.99, 21.57], [7.35, 0.98, 21.61], [0.99, 7.33, 21.61], [7.22, 5.25, 21.72], [1.13, 3.12, 21.74], [3.13, 1.12, 21.73], [5.23, 7.24, 21.68], [0.86, 5.19, 21.74], [7.49, 3.18, 21.75], [3.19, 7.49, 21.75], [5.19, 0.86, 21.73], [3.21, 5.13, 21.77], [5.14, 3.22, 21.76], [7.3, 7.31, 21.55], [1.02, 0.98, 21.91], [7.33, 0.87, 23.69], [0.95, 7.27, 23.7], [3.23, 3.22, 23.66], [5.15, 5.14, 23.64], [7.38, 5.31, 23.81], [0.84, 3.21, 23.84], [5.19, 7.5, 24.05], [3.26, 0.84, 23.8], [1.09, 5.27, 23.71], [7.25, 3.15, 23.77], [5.28, 1.12, 23.69], [3.17, 7.23, 23.78], [7.16, 7.3, 24.66], [0.98, 0.78, 24.12], [5.37, 2.97, 23.86], [2.96, 5.39, 23.87], [1.42, 1.06, 25.93], [7.05, 7.29, 26.53], [3.16, 5.06, 25.68], [5.33, 3.2, 25.7], [3.19, 1.34, 25.79], [4.97, 7.59, 26.4], [6.81, 5.36, 26.52], [0.9, 2.88, 25.86], [5.03, 1.87, 26.89], [3.19, 6.77, 26.43], [7.3, 3.11, 25.77], [0.74, 4.26, 27.09], [7.61, 0.85, 26.54], [1.34, 7.34, 26.43], [3.0, 3.21, 25.58], [4.84, 4.91, 26.38], [2.21, 0.66, 41.2], [0.94, 5.22, 40.85], [1.8, 7.8, 40.85], [2.21, 4.84, 39.97], [3.05, 7.35, 39.97], [2.61, 6.1, 39.07], [0.14, 6.92, 39.07], [2.21, 0.66, 38.18], [1.38, 6.51, 38.18], [0.96, 5.26, 37.3], [1.79, 7.76, 37.3], [2.21, 4.84, 36.42], [3.05, 7.35, 36.42], [2.63, 6.09, 35.53], [0.12, 6.93, 35.53], [2.21, 0.66, 34.64], [1.37, 6.51, 34.64], [0.96, 5.26, 33.76], [1.79, 7.76, 33.76], [0.54, 8.18, 32.87], [3.05, 7.35, 32.87], [2.63, 6.09, 31.98], [0.12, 6.93, 31.98], [2.2, 0.66, 31.09], [1.37, 6.52, 31.09], [0.95, 5.27, 30.21], [1.78, 7.79, 30.17], [0.51, 8.21, 29.3], [3.05, 7.36, 29.25], [2.5, 6.17, 28.36], [0.06, 6.89, 28.37], [1.35, 6.76, 27.71], [3.88, 5.68, 41.2], [2.62, 1.88, 40.85], [3.48, 4.46, 40.85], [3.88, 1.49, 39.97], [4.72, 4.0, 39.97], [4.28, 2.75, 39.07], [1.81, 3.58, 39.07], [3.88, 5.67, 38.18], [3.05, 3.17, 38.18], [2.63, 1.91, 37.3], [3.46, 4.42, 37.3], [3.88, 1.49, 36.42], [4.72, 4.0, 36.42], [4.3, 2.75, 35.53], [1.79, 3.58, 35.53], [3.88, 5.67, 34.64], [3.05, 3.17, 34.64], [2.63, 1.91, 33.76], [3.46, 4.42, 33.76], [2.21, 4.84, 32.87], [4.72, 4.0, 32.87], [4.3, 2.75, 31.98], [1.79, 3.58, 31.98], [3.88, 5.68, 31.09], [3.05, 3.17, 31.08], [2.61, 1.87, 30.18], [3.47, 4.46, 30.19], [2.2, 4.94, 29.29], [4.77, 4.04, 29.33], [4.27, 2.76, 28.44], [1.84, 3.6, 28.46], [3.06, 3.19, 28.17], [7.22, 7.35, 41.2], [5.96, 3.55, 40.85], [6.82, 6.13, 40.85], [7.23, 3.17, 39.97], [8.06, 5.68, 39.97], [7.63, 4.43, 39.07], [5.16, 5.25, 39.07], [7.23, 7.35, 38.18], [6.39, 4.84, 38.18], [5.97, 3.58, 37.3], [6.81, 6.09, 37.3], [7.23, 3.17, 36.42], [8.06, 5.67, 36.42], [7.64, 4.42, 35.53], [5.14, 5.26, 35.53], [7.23, 7.35, 34.64], [6.39, 4.84, 34.64], [5.97, 3.58, 33.76], [6.81, 6.09, 33.76], [5.55, 6.51, 32.87], [8.06, 5.67, 32.87], [7.64, 4.42, 31.98], [5.14, 5.26, 31.98], [7.23, 7.34, 31.1], [6.39, 4.84, 31.11], [5.96, 3.57, 30.24], [6.81, 6.1, 30.22], [5.57, 6.48, 29.32], [8.06, 5.65, 29.33], [7.64, 4.37, 28.5], [5.24, 5.2, 28.42], [6.52, 4.89, 27.84], [0.54, 4.0, 41.2], [7.63, 0.21, 40.85], [0.13, 2.78, 40.85], [0.54, 8.18, 39.97], [1.38, 2.33, 39.97], [0.94, 1.08, 39.07], [6.83, 1.91, 39.07], [0.54, 4.0, 38.18], [8.06, 1.49, 38.18], [7.64, 0.24, 37.3], [0.12, 2.75, 37.3], [0.54, 8.18, 36.42], [1.37, 2.33, 36.42], [0.96, 1.08, 35.53], [6.81, 1.91, 35.53], [0.54, 4.0, 34.64], [8.06, 1.49, 34.64], [7.64, 0.24, 33.76], [0.12, 2.75, 33.76], [7.23, 3.17, 32.87], [1.37, 2.33, 32.87], [0.96, 1.08, 31.98], [6.81, 1.91, 31.98], [0.54, 4.0, 31.1], [8.07, 1.5, 31.11], [7.65, 0.23, 30.21], [0.13, 2.75, 30.23], [7.22, 3.15, 29.35], [1.33, 2.3, 29.3], [0.85, 1.15, 28.34], [6.79, 1.94, 28.5], [7.88, 1.4, 27.82], [5.55, 2.33, 41.2], [4.29, 6.89, 40.85], [5.15, 1.11, 40.85], [5.55, 6.51, 39.97], [6.39, 0.66, 39.97], [5.95, 7.77, 39.07], [3.48, 0.23, 39.07], [5.55, 2.33, 38.18], [4.72, 8.18, 38.18], [4.3, 6.93, 37.3], [5.14, 1.08, 37.3], [5.55, 6.51, 36.42], [6.39, 0.66, 36.42], [5.97, 7.76, 35.53], [3.46, 0.24, 35.53], [5.55, 2.33, 34.64], [4.72, 8.18, 34.64], [4.3, 6.93, 33.76], [5.14, 1.08, 33.76], [3.88, 1.49, 32.87], [6.39, 0.66, 32.87], [5.97, 7.76, 31.98], [3.46, 0.24, 31.98], [5.55, 2.33, 31.1], [4.71, 8.17, 31.09], [4.29, 6.9, 30.19], [5.13, 1.08, 30.22], [3.89, 1.41, 29.3], [6.38, 0.67, 29.35], [5.98, 7.79, 28.45], [3.58, 0.19, 28.37], [4.75, 8.01, 27.73]], "largest_force_eV_per_A": 0.215}, "notes_on_the_results": {"warnings": ["BN's bare levels, and so the dipole, are those of its partly filled plane, and may be far from a real surface's. So may the line-up, where the crystals hardly bond.", "The joined cell has rearranged, moving an atom of Li in Li₃NbO₄ by 1.5 Å, and another search could end elsewhere.", "The crystals have begun to react or mix, and the values include that. These atoms have lost at least half of their shortest bonds to their own crystal, and are bonded to the other: 2 Li of Li₃NbO₄ (from O to N)."]}, "run_times": ["structure search with the learned potential PET-MAD and D3 (320 atoms): 1,902 s on 16 vCPUs (AMD EPYC).", "r²SCAN+rVV10 potentials and edges of a bulk crystal in our DFT code, 2 runs (2 to 32 atoms): 5 to 9 s each on 16 vCPUs (AMD EPYC).", "HSE06 band edges of a bulk crystal in our DFT code (32 atoms): 17 s on 60 vCPUs (AMD EPYC).", "HSE06 band edges of a bulk crystal in our DFT code (2 atoms): 6 s on 16 vCPUs (AMD EPYC).", "r²SCAN+rVV10 relaxation of a slab in our DFT code, 5 runs (160 to 320 atoms): 96 to 939 s each on 16 vCPUs (AMD EPYC).", "r²SCAN+rVV10 single point of a slab in our DFT code, 3 runs (160 to 320 atoms): 71 to 306 s each on 16 vCPUs (AMD EPYC)."]}